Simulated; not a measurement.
{"material": "Pm-3m VTc(110) on Fd-3m ZnGa₂O₄(110)", "family": "metals on semiconductors and insulators", "design": {"substrate": "ZnGa2O4", "film": "VTc", "fit": 1}, "method": "One abrupt interface between two stoichiometric slabs in vacuum, at 0 K, with the film strained to the substrate. Indices are on the axes of each space group's standard setting. Each crystal was relaxed beforehand in r²SCAN+rVV10 in VASP. The learned potential PET-MAD ranked its faces and endings, and with D3 chose the arrangement, and but for magnetic metals and some other magnets set the film's thinning and inner displacements and each slab's far face, which DFT holds as they are. r²SCAN+rVV10 in our DFT code (PAW, 480 eV, dipole correction) relaxed up to 6 Å on each side of the interface, and the same atoms of each slab alone, for up to three pairs of endings. The values are those of the pair with the highest work of separation less the cost of its two cuts, which is the potential's less what the bare slabs gain in DFT. Band edges are those of the unstrained bulk crystals in HSE06, plus any spin–orbit shift from r²SCAN in VASP, lined up by the atoms' potentials in each slab's middle, and followed to the interface along any field there.", "check_against_measurements": {"summary": "The barriers were compared with published measurements on 249 pairs, whatever face was measured and with a pair's two barriers related by its measured gap, and were 0.45 eV off for electrons and 0.53 for holes (root mean square), with the largest misses on wide gaps. Their differences between two substrates under one metal beat predicting none, though for electrons only narrowly without the gaps of over 5 eV, but those between two metals on one substrate didn't: they were 0.44 eV off against 0.38, though 70% of those measured at 0.2 eV or more had the right sign. The works were compared with those of 62 pairs, mostly from liquid drops on ceramics or glass and then raised by 28% (the median by which the solid metals' calculated surface energies exceed their liquids' measured surface tensions), and were 0.76 J/m² too high on average, most of all on nitrides, SiC and diamond, and their differences were worse than predicting none (1.04 against 0.54 J/m²). The dipole is unchecked. Where two metals' barriers were calculated to differ by 0.65 eV or more, the measured difference was typically a third of that, so a ranking of metals is the calculation's, and may not hold in real contacts. The 25 electron barriers that were calculated at 0.6 eV or less, with 1.5 eV or more for holes, were 0.5 eV too low on average. About a fifth of the library was added after this comparison: most of its magnets, ordered alloys and semimetals, every crystal of over 24 atoms, and those with Pr, Nd or a noble gas. Eleven electron barriers with those metals, seven of them Cr's, were then 0.77 eV off, or 0.43 without Cr on BN, which was 2.2 eV too low. Three more were stopped unfinished.", "properties": {"electron barrier": {"bar": "missed, with an error in a change of substrate of 0.63 eV, against a bar of 0.40 and 1.31 for predicting no change", "least_change_taken_as_resolved": "0.65 eV"}, "hole barrier": {"bar": "missed, with an error in a change of substrate of 0.80 eV, against a bar of 0.40 and 1.71 for predicting no change", "least_change_taken_as_resolved": "0.8 eV"}}, "failed": {"a barrier's change between two metals on one substrate": "an error of 0.44 eV, against a bar of 0.40 and 0.38 for predicting no change", "work of separation": "an error in a change of 1.04 J/m², against a bar of 0.45 and 0.54 for predicting no change"}}, "known_limit": "Against measurements of liquid metals on crystals with a gap, this method's works of separation did worse than predicting no change. They are those of ideal, clean faces, and can be many times the measured ones, above all on diamond, SiC and nitrides. Our DFT code often warns that a k-mesh, which is shifted off Γ, lacks the crystal's symmetry. For 107 bulk crystals with that warning, the HSE06 gaps were within 0.1 eV of VASP's. Its effect on the slabs is untested.", "warnings": ["Nothing tests how far the two crystals would react in time, or whether this interface could be grown. Other faces, endings or oxygen contents can give very different values."], "caution": "Some of these results are doubtful; see the notes after them.", "substrate": {"formula": "ZnGa2O4", "space_group": "Fd-3m", "lattice_lengths_A": [8.322, 8.322, 8.322], "face": "(110)", "cells_in_the_ending": 1, "outer_planes_before_relaxing": "GaO₂, Zn₂Ga₂O₄ at 1.6 Å, Ga₂O₄ at 3.1 Å (the cut goes through a plane of Ga₂O₄, and leaves it partly filled, with GaO₂)", "on_the_relaxed_bare_face": "each element's outermost atom lies at a depth of 0.0 Å for O, 0.4 Å for Ga and 1.4 Å for Zn", "hse06_gap_eV": 4.42, "r2scan_rvv10_gap_without_spin_orbit_coupling_eV": 3.2, "spin_orbit_coupling_included": true, "bare_ionisation_energy_eV": 8.62, "bare_electron_affinity_eV": 4.2}, "film": {"formula": "VTc", "space_group": "Pm-3m", "lattice_lengths_A": [3.003, 3.003, 3.003], "face": "(110)", "cells_in_the_ending": 1, "outer_planes_before_relaxing": "VTc, VTc at 2.1 Å", "on_the_relaxed_bare_face": "each element's outermost atom lies at a depth of 0.0 Å for Tc and 0.0 Å for V", "note": "The lattice lengths are the unstrained crystal's, and the bare levels the strained film's.", "bare_work_function_eV": 4.93}, "fit": "4 cells of VTc(110) on 1 of ZnGa₂O₄(110), with [001] along [1-10], in 49.0 Å² and 146 atoms; the film is strained by −2.0% and −2.0% in the plane and +1.8% along its normal", "values": {"electron_barrier_eV": 1.13, "hole_barrier_eV": 3.29, "work_of_separation_J_per_m2": 2.59, "shortest_distance_across_A": 1.89, "interface_dipole_eV": -0.4}, "standard_errors": {}, "definitions": {"electron_barrier_eV": "The substrate's conduction edge less the Fermi level.", "hole_barrier_eV": "The Fermi level less the substrate's valence edge.", "work_of_separation_J_per_m2": "The energy to part the interface into two relaxed slabs, with the film still strained.", "shortest_distance_across_A": "The shortest distance between an atom of the substrate and one of the film.", "interface_dipole_eV": "How far joining raises the film's levels against the substrate's, from where a common vacuum level puts them."}, "search": ["the learned potential PET-MAD, with D3's dispersion, relaxed 32 placings, and has a work of separation of 2.52 J/m² for this one", "ZnGa₂O₄ ends, before relaxing and in one cell of its face, in GaO₂, Zn₂Ga₂O₄ at 1.6 Å, Ga₂O₄ at 3.1 Å (the cut goes through a plane of Ga₂O₄, and leaves it partly filled, with GaO₂)", "VTc ends, before relaxing and in one cell of its face, in VTc, VTc at 2.1 Å"], "other_endings": [], "bonding": "shortest distance across 1.89 Å (V–O, the film's atom first); contacts within 1.17 times their covalent radii and 0.7 Å of both atoms' shortest: V–O 8.2 per nm² at 1.89–2.10 Å, Tc–O 4.1 per nm² at 2.12–2.20 Å, Tc–Ga 2.0 per nm² at 2.40 Å, V–Ga 2.0 per nm² at 2.60 Å", "structure": {"cell_A": [[5.885, 0.0, 0.0], [0.0, 8.322, 0.0], [0.0, 0.0, 46.08]], "symbols": "O Ga O Zn Zn Ga Ga O O O O O O Ga Ga O O Zn Zn Ga Ga O O O O O O Ga Ga O O Zn Zn Ga Ga O O O O O O Ga Ga O O Zn Zn Ga Ga O O O O O O Ga Ga O O Zn Zn Ga Ga O O O O O O Ga Ga O O Zn Zn Ga Ga O O O O O O Ga Ga O O Zn Zn Ga Ga O O O O O Ga O V Tc V Tc V Tc V Tc V Tc V Tc V Tc V Tc V Tc V Tc V Tc V Tc V Tc V Tc V Tc V Tc V Tc V Tc V Tc V Tc V Tc V Tc V Tc V Tc", "substrate_atoms": 98, "positions_from_the_learned_potential_A": [[2.95, 4.87, 6.61], [2.95, 3.18, 7.03], [2.94, 1.29, 6.99], [2.94, 6.18, 8.0], [5.88, 3.94, 8.61], [1.6, 0.92, 8.39], [4.28, 0.91, 8.39], [4.34, 2.92, 8.36], [4.46, 7.41, 8.31], [1.55, 2.93, 8.36], [1.43, 7.41, 8.31], [2.94, 1.16, 9.76], [0.0, 0.96, 9.5], [0.0, 7.22, 9.57], [2.94, 3.12, 9.84], [2.94, 5.07, 9.87], [0.0, 5.3, 9.88], [5.88, 2.03, 11.21], [2.94, 8.23, 11.28], [4.4, 5.24, 11.22], [1.49, 5.24, 11.22], [1.31, 7.18, 11.21], [1.58, 3.22, 11.24], [4.57, 7.18, 11.21], [4.31, 3.22, 11.24], [0.0, 5.3, 12.55], [2.94, 5.11, 12.55], [2.94, 3.12, 12.69], [0.0, 7.28, 12.69], [0.0, 0.95, 12.82], [2.94, 1.14, 12.82], [2.94, 6.24, 14.16], [0.0, 4.16, 14.16], [1.47, 1.04, 14.16], [4.41, 1.04, 14.16], [4.28, 3.03, 14.16], [4.55, 7.38, 14.16], [1.61, 3.03, 14.16], [1.34, 7.38, 14.16], [2.94, 1.14, 15.5], [0.0, 0.95, 15.5], [0.0, 7.28, 15.63], [2.94, 3.12, 15.63], [2.94, 5.11, 15.76], [0.0, 5.3, 15.76], [0.0, 2.08, 17.1], [2.94, 0.0, 17.1], [4.41, 5.2, 17.1], [1.47, 5.2, 17.1], [1.34, 7.19, 17.1], [1.61, 3.22, 17.1], [4.55, 7.19, 17.1], [4.28, 3.22, 17.1], [0.0, 5.3, 18.44], [2.94, 5.11, 18.44], [2.94, 3.12, 18.57], [0.0, 7.28, 18.57], [0.0, 0.95, 18.71], [2.94, 1.14, 18.71], [2.94, 6.24, 20.04], [0.0, 4.16, 20.04], [1.47, 1.04, 20.04], [4.41, 1.04, 20.04], [4.28, 3.03, 20.04], [4.55, 7.38, 20.04], [1.61, 3.03, 20.04], [1.34, 7.38, 20.04], [2.94, 1.14, 21.38], [0.0, 0.95, 21.38], [0.0, 7.28, 21.51], [2.94, 3.12, 21.51], [2.94, 5.11, 21.65], [0.0, 5.3, 21.65], [5.88, 2.05, 22.97], [2.95, 8.26, 22.94], [4.41, 5.23, 22.97], [1.48, 5.22, 22.97], [1.31, 7.2, 23.01], [1.6, 3.2, 22.96], [4.57, 7.19, 23.01], [4.31, 3.22, 22.94], [0.0, 5.28, 24.32], [2.94, 5.09, 24.34], [2.98, 3.08, 24.31], [5.87, 7.23, 24.57], [5.78, 1.0, 24.69], [2.95, 1.12, 24.6], [2.93, 6.28, 26.04], [0.03, 4.1, 25.81], [1.43, 1.0, 25.76], [4.3, 0.94, 26.0], [4.3, 3.02, 25.81], [4.49, 7.38, 25.89], [1.65, 3.0, 25.79], [1.39, 7.45, 25.88], [0.86, 1.21, 27.6], [2.94, 3.85, 26.89], [0.61, 4.99, 27.55], [5.26, 3.42, 39.47], [0.85, 5.5, 39.43], [5.26, 5.5, 37.38], [0.84, 3.42, 37.37], [5.25, 3.42, 35.24], [0.84, 5.5, 35.25], [5.25, 5.51, 33.11], [0.85, 3.42, 33.12], [5.29, 3.42, 31.03], [0.82, 5.52, 30.93], [5.23, 5.55, 28.8], [0.84, 3.39, 28.95], [5.26, 7.58, 39.47], [0.85, 1.34, 39.43], [5.26, 1.34, 37.38], [0.84, 7.58, 37.37], [5.25, 7.58, 35.24], [0.84, 1.34, 35.25], [5.25, 1.33, 33.12], [0.84, 7.57, 33.1], [5.25, 7.58, 30.91], [0.86, 1.31, 30.99], [5.23, 1.38, 28.84], [0.87, 7.65, 28.83], [2.32, 3.42, 39.47], [3.79, 5.5, 39.43], [2.31, 5.5, 37.38], [3.79, 3.42, 37.37], [2.31, 3.42, 35.24], [3.78, 5.5, 35.25], [2.31, 5.51, 33.1], [3.78, 3.42, 33.12], [2.31, 3.43, 30.98], [3.76, 5.54, 30.97], [2.27, 5.56, 28.7], [3.83, 3.4, 29.09], [2.32, 7.58, 39.47], [3.79, 1.34, 39.43], [2.31, 1.34, 37.38], [3.79, 7.58, 37.37], [2.31, 7.58, 35.24], [3.78, 1.34, 35.25], [2.32, 1.33, 33.11], [3.78, 7.57, 33.11], [2.31, 7.57, 30.9], [3.8, 1.3, 31.01], [2.39, 1.38, 28.84], [3.81, 7.65, 28.75]], "relaxed_positions_A": [[2.95, 4.87, 6.61], [2.95, 3.18, 7.03], [2.94, 1.29, 6.99], [2.94, 6.18, 8.0], [5.88, 3.94, 8.61], [1.6, 0.92, 8.39], [4.28, 0.91, 8.39], [4.34, 2.92, 8.36], [4.46, 7.41, 8.31], [1.55, 2.93, 8.36], [1.43, 7.41, 8.31], [2.94, 1.16, 9.76], [0.0, 0.96, 9.5], [0.0, 7.22, 9.57], [2.94, 3.12, 9.84], [2.94, 5.07, 9.87], [0.0, 5.3, 9.88], [5.88, 2.03, 11.21], [2.94, 8.23, 11.28], [4.4, 5.24, 11.22], [1.49, 5.24, 11.22], [1.31, 7.18, 11.21], [1.58, 3.22, 11.24], [4.57, 7.18, 11.21], [4.31, 3.22, 11.24], [0.0, 5.3, 12.55], [2.94, 5.11, 12.55], [2.94, 3.12, 12.69], [0.0, 7.28, 12.69], [0.0, 0.95, 12.82], [2.94, 1.14, 12.82], [2.94, 6.24, 14.16], [0.0, 4.16, 14.16], [1.47, 1.04, 14.16], [4.41, 1.04, 14.16], [4.28, 3.03, 14.16], [4.55, 7.38, 14.16], [1.61, 3.03, 14.16], [1.34, 7.38, 14.16], [2.94, 1.14, 15.5], [0.0, 0.95, 15.5], [0.0, 7.28, 15.63], [2.94, 3.12, 15.63], [2.94, 5.11, 15.76], [0.0, 5.3, 15.76], [0.0, 2.08, 17.1], [2.94, 0.0, 17.1], [4.41, 5.2, 17.1], [1.47, 5.2, 17.1], [1.34, 7.19, 17.1], [1.61, 3.22, 17.1], [4.55, 7.19, 17.1], [4.28, 3.22, 17.1], [0.0, 5.3, 18.44], [2.94, 5.11, 18.44], [2.94, 3.12, 18.57], [0.0, 7.28, 18.57], [0.0, 0.95, 18.71], [2.94, 1.14, 18.71], [2.94, 6.24, 20.04], [0.0, 4.16, 20.04], [1.47, 1.04, 20.04], [4.41, 1.04, 20.04], [4.28, 3.03, 20.04], [4.55, 7.38, 20.04], [1.61, 3.03, 20.04], [1.34, 7.38, 20.04], [2.94, 1.14, 21.38], [0.0, 0.95, 21.38], [0.0, 7.28, 21.51], [2.94, 3.12, 21.51], [2.94, 5.11, 21.65], [0.0, 5.3, 21.65], [5.88, 2.05, 23.0], [2.95, 8.27, 22.98], [4.41, 5.23, 22.98], [1.48, 5.22, 22.98], [1.32, 7.2, 22.99], [1.61, 3.19, 22.96], [4.57, 7.19, 22.98], [4.31, 3.22, 22.92], [0.02, 5.29, 24.31], [2.94, 5.09, 24.31], [3.0, 3.07, 24.33], [5.88, 7.24, 24.56], [5.79, 1.0, 24.69], [2.96, 1.13, 24.62], [2.92, 6.29, 26.05], [0.06, 4.14, 25.85], [1.43, 1.02, 25.77], [4.32, 0.9, 26.07], [4.33, 3.08, 25.78], [4.49, 7.35, 25.84], [1.66, 3.01, 25.81], [1.4, 7.46, 25.85], [0.88, 1.15, 27.63], [3.0, 3.85, 26.9], [0.59, 4.98, 27.61], [5.25, 3.42, 39.55], [0.83, 5.49, 39.52], [5.24, 5.5, 37.46], [0.83, 3.41, 37.45], [5.24, 3.42, 35.32], [0.83, 5.5, 35.33], [5.24, 5.51, 33.16], [0.83, 3.42, 33.18], [5.27, 3.42, 31.08], [0.81, 5.51, 30.98], [5.19, 5.57, 28.87], [0.8, 3.41, 29.02], [5.25, 7.58, 39.55], [0.83, 1.33, 39.52], [5.24, 1.33, 37.46], [0.83, 7.58, 37.45], [5.24, 7.58, 35.32], [0.83, 1.34, 35.33], [5.23, 1.32, 33.17], [0.82, 7.57, 33.16], [5.24, 7.6, 30.96], [0.84, 1.31, 31.03], [5.16, 1.42, 28.8], [0.83, 7.66, 28.87], [2.31, 3.42, 39.55], [3.78, 5.49, 39.52], [2.3, 5.5, 37.46], [3.77, 3.41, 37.45], [2.3, 3.42, 35.32], [3.77, 5.5, 35.33], [2.31, 5.51, 33.16], [3.77, 3.42, 33.19], [2.29, 3.44, 31.06], [3.74, 5.55, 31.02], [2.28, 5.58, 28.71], [3.76, 3.4, 29.13], [2.31, 7.58, 39.55], [3.78, 1.33, 39.52], [2.3, 1.33, 37.46], [3.77, 7.58, 37.45], [2.3, 7.58, 35.32], [3.77, 1.34, 35.33], [2.3, 1.32, 33.16], [3.77, 7.57, 33.18], [2.29, 7.57, 30.94], [3.78, 1.32, 31.05], [2.33, 1.38, 28.92], [3.78, 7.6, 28.78]], "largest_force_eV_per_A": 0.074}, "notes_on_the_results": {"warnings": ["ZnGa₂O₄'s bare levels, and so the dipole, are those of its partly filled plane, and may be far from a real surface's. So may the line-up, where the crystals hardly bond.", "The joined cell has rearranged, moving an atom of O in ZnGa₂O₄ by 2.4 Å, and another search could end elsewhere.", "The crystals have begun to react or mix, and the values include that. These atoms have lost at least half of their shortest bonds to their own crystal, and are bonded to the other: 2 O of ZnGa₂O₄ (from Ga to V) and 1 Ga of ZnGa₂O₄ (from O to Tc)."]}, "run_times": ["structure search with the learned potential PET-MAD and D3 (146 atoms): 637 s on 16 vCPUs (AMD EPYC).", "r²SCAN+rVV10 potentials and edges of a bulk crystal in our DFT code (14 atoms): 4 s on 16 vCPUs (AMD EPYC).", "HSE06 band edges of a bulk crystal in our DFT code (14 atoms): 18 s on 16 vCPUs (Intel Xeon).", "r²SCAN+rVV10 relaxation of a slab in our DFT code, 3 runs (48 to 146 atoms): 76 to 696 s each on 16 vCPUs (AMD EPYC).", "r²SCAN+rVV10 single point of a slab in our DFT code, 3 runs (48 to 146 atoms): 56 to 406 s each on 16 vCPUs (AMD EPYC)."]}